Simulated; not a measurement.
{"formula": "LaAuAl4Si2", "space_group": "R-3m", "property": "orbital make-up of the electronic states", "method": {"name": "r²SCAN, with Löwdin's projections of the states", "program": "our DFT code", "known_error": "In our tests on 61 crystals, our DFT code and VASP agreed within 0.05 eV on a centre and 1 point on a share nine times in ten, but another choice of orbitals often changes a share by 10 to 60% of itself, and typically moves a centre by 0.1 eV, or by 0.3 for an early metal's d and 0.7 for a metal's p."}, "notes": ["Our DFT code projects the states on free atoms' orbitals, made orthogonal by Löwdin's method, and our own script averages over energy, so counts and shares are approximate.", "A shell's centre is the mean energy of the middle 80% of its filled states, over all its element's atoms, and its marks are the means around their 10% and 90% points. Its count includes its share of the bonds, so a formally empty shell has one too.", "Energies are from the Fermi level, and states are counted down to −12 eV, or −17 for La 5d, Al 3p and Si 3p. A shell may have gaps between its marks, so its centre is a mean and needn't be a level. Weight in a distant band can pull a mark far out, and the centre too.", "Densities of states are of both spins, and are converged to about 5%, except beside narrow peaks and in dips. Those at the Fermi level are averaged over about 0.1 eV, so beside a steep edge they take in its tail.", "The rest of the states lies in shells that aren't named, such as most elements' outer s, or in no orbital, as between the atoms. Most metals' empty p shells aren't projected on, so their neighbours' counts and shares take in part of that weight.", "The d shell of La is wide enough to take in part of the neighbours' states, so its weight in the filled states and at the Fermi level can be too high.", "The f shell of La is empty in the free atom, so its count is mixed in from other states, and its weight in the filled states and at the Fermi level depends much on the projection.", "These states are calculated without spin–orbit coupling, which would split Au 5d."], "values": {"filled_shells": {"La 5d": {"electrons_per_atom": 2.1, "centre_eV": -2.74, "lower_mark_eV": -7.2, "upper_mark_eV": -0.5}, "La 4f": {"electrons_per_atom": 0.2, "centre_eV": -1.91, "lower_mark_eV": -5.0, "upper_mark_eV": -0.3}, "Au 5d": {"electrons_per_atom": 9.5, "centre_eV": -6.71, "lower_mark_eV": -7.5, "upper_mark_eV": -5.4}, "Al 3p": {"electrons_per_atom": 2.1, "centre_eV": -4.31, "lower_mark_eV": -9.0, "upper_mark_eV": -1.1}, "Si 3p": {"electrons_per_atom": 3.1, "centre_eV": -3.09, "lower_mark_eV": -6.0, "upper_mark_eV": -1.2}}, "states_at_the_fermi_level_per_eV_per_atom": 0.22, "mean_states_per_eV_per_atom_in_ranges_from_the_fermi_level": {"−1.5 to 0 eV": 0.27, "−0.3 to 0 eV": 0.22, "0 to 0.3 eV": 0.23, "0 to 1.5 eV": 0.45}, "shares_at_the_fermi_level_percent": {"La 5d": 32, "Al 3p": 29, "Si 3p": 17, "La 4f": 3, "Au 5d": 2, "the rest": 18}, "states_at_the_fermi_level_per_eV_per_atom_of_its_element": {"La 5d": 0.56, "La 4f": 0.062, "Au 5d": 0.028, "Al 3p": 0.13, "Si 3p": 0.15}}, "structure": {"cell": {"a": 4.216, "c": 31.844}, "sites": [["La", "3a", 0, 0, 0], ["Au", "3b", 0, 0, 0.5], ["Al", "6c", 0, 0, 0.1922], ["Al", "6c", 0, 0, 0.4183], ["Si", "6c", 0, 0, 0.2729]], "relaxed_in": "r²SCAN", "starting_structure": "a guess, made by putting other elements into another crystal's structure, and relaxing or resizing it with learned potentials"}, "ground_state": {"method": "r²SCAN", "program": "our DFT code", "energy_above_hull_meV_per_atom": 0, "magnetic_order": "none"}, "notes_on_the_results": {"notes": ["Within 1.5 eV of the Fermi level the density of states, per eV and atom and averaged over about 0.1 eV, is highest (0.84) at +1.35 eV. Within 1.5 eV of the Fermi level it is lowest (0.21) at −0.55 eV."]}, "run_times": {"this_property": ["Our DFT code, r²SCAN single point with density of states (8 atoms, 10×10×10 k-mesh, 18×18×18 k-mesh for the density of states): 41 s on 16 vCPUs (AMD EPYC)."]}}